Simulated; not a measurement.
{"formula": "Ac3Ga5SiO14", "space_group": "P3", "property": "orbital make-up of the electronic states", "method": {"name": "r²SCAN, with Löwdin's projections of the states", "program": "our DFT code", "known_error": "In our tests on 61 crystals, our DFT code and VASP agreed within 0.05 eV on a centre and 1 point on a share nine times in ten, but another choice of orbitals often changes a share by 10 to 60% of itself, and typically moves a centre by 0.1 eV, or by 0.3 for an early metal's d and 0.7 for a metal's p."}, "notes": ["Our DFT code projects the states on free atoms' orbitals, made orthogonal by Löwdin's method, and our own script averages over energy, so counts and shares are approximate.", "A shell's centre is the mean energy of the middle 80% of its filled states, over all its element's atoms, and its marks are the means around their 10% and 90% points. Its count includes its share of the bonds, so a formally empty shell has one too.", "What a shell has below the lowest energy that is counted, as in the 2s bands of N, O and F, is left out, so its count can be short.", "Energies are from the valence-band top, and states are counted down to −12 eV, or −17 for Ga 4s. A shell may have gaps between its marks, so its centre is a mean and needn't be a level. Weight in a distant band can pull a mark far out, and the centre too.", "The shares of the highest filled and the lowest empty state are means over any states that are degenerate with them. Those within 0.3 eV can differ, since a flatter band nearby can outweigh that state.", "The d shell of Ac is wide enough to take in part of the neighbours' states, so its weight in the filled states can be too high.", "The f shell of Ac is empty in the free atom, so its count is mixed in from other states, and its weight in the filled states depends much on the projection.", "The values leave out spin–orbit coupling.", "The remaining notes are on the crystal's structure and ground state.", "The gap in r²SCAN is typically 20 to 30% too narrow, by our tests."], "caution": "Some of these results are doubtful; see the notes after them.", "structure": {"cell": {"a": 8.329, "c": 5.138}, "sites": [["Ga", "1a", 0, 0, 0], ["Ga", "1b", "1/3", "2/3", 0.4653], ["Ga", "3d", 0.1002, 0.4337, 0.9832], ["Ac", "3d", 0.3288, 0.246, 0.4872], ["Si", "1c", "2/3", "1/3", 0.9425], ["O", "1a", 0, 0, 0.6478], ["O", "1c", "2/3", "1/3", 0.2571], ["O", "3d", 0.0075, 0.2045, 0.1489], ["O", "3d", 0.1232, 0.6093, 0.2151], ["O", "3d", 0.2222, 0.7819, 0.6826], ["O", "3d", 0.5159, 0.1345, 0.8112]], "relaxed_in": "r²SCAN", "starting_structure": "a guess, made by putting other elements into another crystal's structure, and relaxing or resizing it with learned potentials"}, "values": {"filled_shells": {"Ga 4s": {"electrons_per_atom": 0.5, "centre_eV": -5.1, "lower_mark_eV": -7.2, "upper_mark_eV": -3.0}, "Ga 4p": {"electrons_per_atom": 0.8, "centre_eV": -3.03, "lower_mark_eV": -5.1, "upper_mark_eV": -1.5}, "Ac 6d": {"electrons_per_atom": 1.0, "centre_eV": -2.5, "lower_mark_eV": -5.0, "upper_mark_eV": -0.7}, "Ac 5f": {"electrons_per_atom": 0.4, "centre_eV": -2.15, "lower_mark_eV": -5.2, "upper_mark_eV": -0.4}, "Si 3p": {"electrons_per_atom": 0.9, "centre_eV": -4.22, "lower_mark_eV": -5.4, "upper_mark_eV": -2.6}, "O 2p": {"electrons_per_atom": 4.9, "centre_eV": -2.01, "lower_mark_eV": -4.8, "upper_mark_eV": -0.3}}, "shares_within_0.3_eV_of_the_valence_band_top_percent": {"O 2p": 93, "Ac 6d": 2, "Ac 5f": 1, "the rest": 3}, "shares_within_0.3_eV_of_the_conduction_band_bottom_percent": {"Ga 4s": 19, "O 2p": 9, "Ac 6d": 5, "Ga 4p": 1, "Ac 5f": 1, "the rest": 65}, "shares_of_the_highest_filled_state_percent": {"O 2p": 96, "Ac 5f": 1, "Ac 6d": 1, "the rest": 2}, "shares_of_the_lowest_empty_state_percent": {"Ga 4s": 19, "O 2p": 6, "Ac 6d": 4, "Ac 5f": 1, "the rest": 70}}, "ground_state": {"method": "r²SCAN", "program": "our DFT code", "energy_above_hull_meV_per_atom": 0, "magnetic_order": "none"}, "notes_on_the_results": {"notes": ["The rest of the states lies in shells that aren't named, such as most elements' outer s, or in no orbital, as between the atoms. At the conduction-band bottom it is so large that the named shells are a poor description. Most metals' empty p shells aren't projected on, so their neighbours' counts and shares take in part of that weight."]}, "run_times": {"this_property": ["Our DFT code, r²SCAN single point with density of states (23 atoms, 80 k-points, 704-point k-mesh for the density of states): 2.5 min on 16 vCPUs (Intel Xeon)."]}}